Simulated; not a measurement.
{"formula": "HfVSb", "space_group": "I4/mmm", "property": "Bader charges", "method": {"name": "r²SCAN, with Bader's analysis of the density", "program": "our DFT code", "known_error": "In our tests on over 100 crystals, our DFT code's and VASP's mean charges of an element differed by 0.01 e in the median, and by about 0.3 e at most, in perchlorates, where our DFT code's match a calculation with all the electrons."}, "notes": ["A Bader charge is not an oxidation state: in a salt it's usually smaller, and in an alloy it also counts how the atoms share the space.", "Our own script averages the atoms' charges, and gives any maximum of the density on a bond between two like atoms of a non-metal or metalloid to those atoms.", "Electrons between the atoms, as in an electride, count as an atom's unless the density has a maximum there.", "The values leave out spin–orbit coupling."], "caution": "The crystal's structure or ground state is in some doubt; see the notes after the results.", "structure": {"cell": {"a": 4.031, "c": 14.268}, "sites": [["Hf", "4e", 0, 0, 0.1636], ["V", "4c", 0, 0.5, 0], ["Sb", "4e", 0, 0, 0.367]], "relaxed_in": "r²SCAN", "starting_structure": "a guess, made by putting other elements into a structure that a learned potential had relaxed, and scaling its cell"}, "values": {"mean_charges_e": {"Hf": 1.25, "V": 0.46, "Sb": -1.71}, "mean_basin_volumes_Å3": {"Hf": 16.5, "V": 13.4, "Sb": 28.0}}, "ground_state": {"method": "r²SCAN", "program": "our DFT code", "energy_above_hull_meV_per_atom": 12, "magnetic_order": "antiferromagnetic"}, "notes_on_the_results": {"notes": ["The remaining notes are on the crystal's structure and ground state.", "Only some starts reach its moments, and DFT often gives such a metal moments that the real one lacks, so this one's may not be real."]}, "run_times": {"this_property": ["Our DFT code, r²SCAN single point with Bader charges (6 atoms, 800 k-points, spin-polarised): 1.8 min on 4 vCPUs (AMD EPYC)."]}}